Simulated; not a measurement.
{"formula": "TaNb3Se6", "space_group": "P6_322", "property": "Bader charges", "method": {"name": "r²SCAN, with Bader's analysis of the density", "program": "our DFT code", "known_error": "In our tests on over 100 crystals, our DFT code's and VASP's mean charges of an element differed by 0.01 e in the median, and by about 0.3 e at most, in perchlorates, where our DFT code's match a calculation with all the electrons."}, "notes": ["A Bader charge is not an oxidation state: in a salt it's usually smaller, and in an alloy it also counts how the atoms share the space.", "Our own script averages the atoms' charges, and gives any maximum of the density on a bond between two like atoms of a non-metal or metalloid to those atoms.", "The values leave out spin–orbit coupling.", "The remaining notes are on the crystal's structure and ground state.", "The magnetic orders were compared without spin–orbit coupling, which is strong on Ta, and can change which is lowest.", "r²SCAN can choose the wrong magnetic order, or give one to a crystal that really has none."], "caution": "The crystal's structure or ground state is in some doubt; see the notes after the results.", "structure": {"cell": {"a": 6.065, "c": 13.114}, "sites": [["Ta", "2c", "1/3", "2/3", 0.25], ["Nb", "2a", 0, 0, 0], ["Nb", "4f", "1/3", "2/3", -0.0004], ["Se", "12i", 0.0031, 0.3329, 0.8732]], "relaxed_in": "r²SCAN", "starting_structure": "a guess, made by putting other elements into another crystal's structure, and relaxing or resizing it with learned potentials"}, "values": {"mean_charges_e": {"Ta": 1.52, "Nb": 1.34, "Se": -0.92}, "mean_basin_volumes_Å3": {"Ta": 15.3, "Nb": 14.7, "Se": 24.9}}, "ground_state": {"method": "r²SCAN", "program": "our DFT code", "energy_above_hull_meV_per_atom": 42, "magnetic_order": "antiferromagnetic"}, "notes_on_the_results": {"notes": ["The remaining notes are on the crystal's structure and ground state.", "Calculated moments can open a gap as narrow as this crystal's in one that is really a metal, as r²SCAN's do in TaSe₂, though a real gap may also be wider."]}, "run_times": {"this_property": ["Our DFT code, r²SCAN single point with Bader charges (20 atoms, 108 k-points, spin-polarised): 2.3 min on 16 vCPUs (Intel Xeon)."]}}